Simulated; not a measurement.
{"property": "the binding of an adsorbed atom to a step, and its effect on the step's energy", "crystal": "fcc Rh", "terrace": "(111)", "step": "the B step (close-packed, with a triangular microfacet)", "guest": "F", "series": ["Adsorbed atoms at the B step (close-packed, with a triangular microfacet) on Rh(111), by the guest", "F adsorbed at steps, by the surface and its step"], "method": "Plane-wave PAW DFT in VASP 6.6.1, in r²SCAN+rVV10, PBEsol and RPBE, with the datasets F and Rh (made for PBE), a cutoff of 400 eV and 0.3 eV of first-order Methfessel–Paxton smearing, from which the energies are extrapolated to none. In rVV10, b is 11.95. PBEsol relaxed the atoms, keeping their symmetry, until no force passed 0.020 eV/Å, with rough real-space projectors and 8 k-points in the whole zone. Each method's energy is a single point on that structure, stretched to the method's own bulk lattice, on 18 k-points in PBEsol and as dense a mesh in the others. The runs have no spin. There is no spin–orbit, zero-point or thermal term. No reconstruction was tried, though some real faces and edges have one. The slab is a (332) vicinal face of 81 atoms, about 5 layers thick with its lowest 39 atoms held, whose terraces are 12.3 Å wide. It has one guest in each 8.0 Å along the steps. All sites share that cell and k-mesh, and the single points have a dipole correction.", "definitions": "The guest was relaxed from 4 hollow, bridge and top sites in the terrace's middle, and from 7 at the step: the hollows beside its edge or its foot, which is the lower terrace's first bare row, and the edge's bridges and tops. Starts that ended alike are listed once, and one that slid to a repeat of a terrace's site nearer to a step is left out, though it can lie lower. Up to three sites at each place, within 0.15 eV of its lowest, then had each method's single point. No vibrations were calculated, so some sites may be saddles. Sites under the surface, at kinks or in place of a host's atom weren't tried, and may lie lower. The binding is the lowest energy in the terrace's middle less the lowest at the step, so a positive one means that the guest gathers at steps. The ratio of occupancies is the Boltzmann factor of that alone, for dilute guests in equilibrium. The change in the step's energy is for moving one guest from the terraces to each 8.0 Å of step. Distances are PBEsol's, with the edge and the terrace's plane taken at the unrelaxed sites, and neighbours' coordinates are along the step, across it towards the lower terrace, and up from the terrace. A change in the work function is from the clean slab's, is converged only to about 0.04 eV, and is left out where a run's density hadn't settled enough for that.", "known_errors": "This method missed our check against 30 observations of whether a guest gathers at steps, which asked it to beat always guessing steps. The sign of r²SCAN+rVV10's binding was right in 27 of the 29 that it was run on, and PBEsol's and RPBE's in 28 of 30, exactly as many as by that guess. Every wrong sign was that of a binding within about 0.06 eV of zero, and r²SCAN+rVV10's for Fe in Pt compared unlike magnetic states. The test is weak: only two of the observed guests stay on terraces, several were seen as rows and not as single atoms, and it doesn't test the binding's size. Those counts are for our usual k-mesh. On a denser one, r²SCAN+rVV10's binding of S on Cu(100) goes from just under zero to 0.02 eV, which makes that sign wrong too. The cell's size is the largest numerical error that we found. In PBEsol tests of guests on Cu, Mo and Ru, terraces about 1.5 times as wide moved the binding by 0.01 to 0.12 eV, which is 5 to 40% of those over 0.1 eV. From five to seven layers, that of Cu in Mo ranged from 0.30 to 0.35 eV. From five to eight, that of In in Cu fell from 0.13 to 0.09 eV, though on a denser k-mesh only from 0.11 to 0.10. Denser meshes moved four guests' bindings by at most 0.02 eV (17%), but that of S on a thinner slab of Cu(100) from 0.03 to 0.06 eV. For 40 guests on Cu and Ag that we chose for their sensitivity to the mesh, one 1.4 times as dense each way as our usual one moved the bindings by a median of 0.03 eV and by at most 0.05 eV, and those over 0.1 eV by 4 to 30%. On Al, a mesh 1.7 times as dense each way as our usual one moved them by up to 0.05 eV, which took that of Ag from 0.25 to 0.20 eV (20%). Relaxing in each method moved those of In and O on Cu, which have no spin, by under 0.01 eV (5%). In r²SCAN+rVV10 it lowered that of Mo in Cu, whose moment differs between methods, by 0.03 eV (19%). Randomly moved starts found no lower site in four cases.", "binding_to_the_step_eV": {"r²SCAN+rVV10": 0.31, "PBEsol": 0.39, "RPBE": 0.4}, "agreement": "The methods agree on its sign, and their range is 25% of their mean.", "lowest_at_the_step": {"r²SCAN+rVV10": "site 5", "PBEsol": "site 5", "RPBE": "site 5"}, "check_of_the_k_mesh": "On the relaxations' mesh, which is about 1.5 times as coarse each way, PBEsol's binding changes by +18 meV (4%), and its energies relative to the terrace by up to 18 meV. The values' own mesh usually errs by much less.", "log10_of_the_ratio_of_the_best_step_site's_occupancy_to_the_best_terrace_site's": {"25 °C": {"r²SCAN+rVV10": 5.3, "PBEsol": 6.7, "RPBE": 6.8}, "200 °C": {"r²SCAN+rVV10": 3.3, "PBEsol": 4.2, "RPBE": 4.3}, "400 °C": {"r²SCAN+rVV10": 2.3, "PBEsol": 2.9, "RPBE": 3.0}}, "change_in_the_step's_energy_at_this_coverage_meV_per_ang": {"r²SCAN+rVV10": -39, "PBEsol": -49, "RPBE": -49}, "clean_step_energy_from_thicker_slabs_meV_per_ang": {"r²SCAN+rVV10": 191, "PBEsol": 195, "RPBE": 148}, "sites": [{"site": 1, "place": "on the terrace, in an fcc hollow", "nearest_atoms": "3 Rh of the terrace at 2.21 to 2.28 Å", "above_the_terrace's_plane_ang": 1.53, "energy_relative_to_the_lowest_on_the_terrace_eV": {"r²SCAN+rVV10": 0.0, "PBEsol": 0.0, "RPBE": 0.0}, "neighbours_from_the_guest_ang": ["Rh 1.36 0.72 -1.58", "Rh -1.36 0.72 -1.58", "Rh 0.00 -1.65 -1.58"]}, {"site": 2, "place": "on the terrace", "nearest_atoms": "1 Rh of the terrace at 1.94 Å", "above_the_terrace's_plane_ang": 1.94, "energy_above_this_place's_lowest_in_the_relaxations_eV": {"PBEsol": 0.17}}, {"site": 3, "place": "on the terrace", "nearest_atoms": "2 Rh of the terrace at 2.15 Å", "above_the_terrace's_plane_ang": 1.69, "energy_above_this_place's_lowest_in_the_relaxations_eV": {"PBEsol": 0.2}}, {"site": 4, "place": "on the terrace, in an hcp hollow", "nearest_atoms": "3 Rh of the terrace at 2.25 to 2.26 Å", "above_the_terrace's_plane_ang": 1.61, "energy_above_this_place's_lowest_in_the_relaxations_eV": {"PBEsol": 0.2}}, {"site": 5, "place": "at the step", "nearest_atoms": "2 Rh of the edge at 2.08 Å", "beyond_the_edge_ang": 0.74, "above_the_edge_ang": 1.29, "energy_relative_to_the_lowest_on_the_terrace_eV": {"r²SCAN+rVV10": -0.31, "PBEsol": -0.39, "RPBE": -0.4}, "neighbours_from_the_guest_ang": ["Rh 1.36 -0.82 -1.35", "Rh -1.36 -0.82 -1.35"]}, {"site": 6, "place": "at the step", "nearest_atoms": "1 Rh of the edge at 1.91 Å", "beyond_the_edge_ang": 0.91, "above_the_edge_ang": 1.6, "energy_above_this_place's_lowest_in_the_relaxations_eV": {"PBEsol": 0.17}}, {"site": 7, "place": "at the step", "nearest_atoms": "1 Rh of the edge at 2.10 Å and 1 Rh of the terrace at 2.27 Å", "beyond_the_edge_ang": 2.12, "above_the_edge_ang": -0.03, "energy_above_this_place's_lowest_in_the_relaxations_eV": {"PBEsol": 0.39}}], "clean_slab_in_PBEsol": {"work_function_eV": 5.08, "atom_of_the_terrace": {"neighbours_within_3.2_ang": 9, "filled_d_states'_centre_relative_to_the_Fermi_level_eV": -2.54}, "atom_of_the_foot": {"neighbours_within_3.2_ang": 11, "filled_d_states'_centre_relative_to_the_Fermi_level_eV": -2.91}, "atom_of_the_edge": {"neighbours_within_3.2_ang": 7, "filled_d_states'_centre_relative_to_the_Fermi_level_eV": -2.35}}, "bulk_lattices_ang": {"r²SCAN+rVV10": {"a": 3.795}, "PBEsol": {"a": 3.774}, "RPBE": {"a": 3.848}}, "doubts": ["This metal is nearly magnetic, and spin wasn't tried, so r²SCAN+rVV10's values may not be of its lowest state."], "run_times": ["r²SCAN+rVV10 fit of a bulk lattice, in VASP (1 atoms): 94 s on 16 vCPUs (AMD EPYC).", "PBEsol fit of a bulk lattice, in VASP (1 atoms): 28 s on 16 vCPUs (Intel Xeon).", "RPBE fit of a bulk lattice, in VASP (1 atoms): 28 s on 16 vCPUs (AMD EPYC).", "PBEsol relaxation of a slab, in VASP (27 atoms): 753 s on 16 vCPUs (AMD EPYC).", "PBEsol relaxation of a slab, in VASP, 11 runs (82 atoms): 437 to 3,333 s each on 32 vCPUs (AMD EPYC, Intel Xeon).", "PBEsol relaxation of a slab, in VASP, which ended unfinished, 10 runs (82 atoms): 1,164 to 4,998 s each on 32 vCPUs (AMD EPYC, Intel Xeon).", "PBEsol single point of a slab, in VASP, 4 runs (81 to 82 atoms): 611 to 1,142 s each on 32 vCPUs (AMD EPYC, Intel Xeon).", "r²SCAN+rVV10 single point of a slab, in VASP, 2 runs (82 atoms): 1,307 to 1,448 s each on 32 vCPUs (AMD EPYC).", "RPBE single point of a slab, in VASP, 2 runs (82 atoms): 958 to 1,145 s each on 32 vCPUs (AMD EPYC)."]}